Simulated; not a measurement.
{"material": "P-3m1 BaMg₂As₂(10-11) on Pnma SnSe(100)", "family": "junctions of semiconductors and insulators", "design": {"substrate": "SnSe", "film": "BaMg2As2", "fit": 1}, "method": "One abrupt interface between two stoichiometric slabs in vacuum, at 0 K, with the film strained to the substrate. Indices are on the axes of each space group's standard setting. Each crystal was relaxed beforehand in r²SCAN+rVV10 in VASP. The learned potential PET-MAD ranked its faces and endings, and with D3 chose the arrangement, and but for magnetic metals and some other magnets set the film's thinning and inner displacements and each slab's far face, which DFT holds as they are. r²SCAN+rVV10 in our DFT code (PAW, 480 eV, dipole correction) relaxed up to 6 Å on each side of the interface, and the same atoms of each slab alone, for up to three pairs of endings. The values are those of the pair with the highest work of separation less the cost of its two cuts, which is the potential's less what the bare slabs gain in DFT. Band edges are those of the unstrained bulk crystals in HSE06, plus any spin–orbit shift from r²SCAN in VASP, lined up by the atoms' potentials in each slab's middle, and followed to the interface along any field there.", "check_against_measurements": {"summary": "The valence offsets were compared with published measurements on 103 pairs, whatever face was measured, and the conduction offsets on 40, many of them derived from measured gaps. They were 0.91 and 0.93 eV off (root mean square). Half of the valence offsets were within 0.38 eV, but 19 missed by over 1 eV, and the worst by 3.9 eV. Sorted afterwards, those with a face that is said to be made neutral by a partly filled plane, or with a warning of a field, did no better than predicting no change, and those with a gap of over 6 eV were about 1.2 eV off. The work and the dipole are unchecked. About a fifth of the library was added after this comparison: most of its magnets, ordered alloys and semimetals, every crystal of over 24 atoms, and those with Pr, Nd or a noble gas.", "properties": {"valence offset": {"bar": "missed, with a mean error in a change of 0.92 eV, against a bar of 0.35 and 1.76 for predicting no change", "least_change_taken_as_resolved": "0.95 eV"}, "conduction offset": {"bar": "missed, with a mean error in a change of 0.70 eV, against a bar of 0.35 and 1.42 for predicting no change", "least_change_taken_as_resolved": "0.95 eV"}}}, "warnings": ["Nothing tests how far the two crystals would react in time, or whether this interface could be grown. Other faces, endings or oxygen contents can give very different values."], "substrate": {"formula": "SnSe", "space_group": "Pnma", "lattice_lengths_A": [11.486, 4.112, 4.608], "face": "(100)", "cells_in_the_ending": 1, "outer_planes_before_relaxing": "Sn, Se at 0.3 Å, Se at 2.7 Å", "on_the_relaxed_bare_face": "each element's outermost atom lies at a depth of 0.0 Å for Sn and 0.3 Å for Se", "hse06_gap_eV": 0.98, "r2scan_rvv10_gap_without_spin_orbit_coupling_eV": 0.84, "spin_orbit_coupling_included": true, "bare_ionisation_energy_eV": 4.73, "bare_electron_affinity_eV": 3.75}, "film": {"formula": "BaMg2As2", "space_group": "P-3m1", "lattice_lengths_A": [4.468, 4.468, 7.729], "face": "(10-11)", "cells_in_the_ending": 1, "outer_planes_before_relaxing": "Mg, BaAs at 0.9 Å, As at 1.2 Å, Mg at 2.0 Å", "on_the_relaxed_bare_face": "each element's outermost atom lies at a depth of 0.0 Å for Mg, 0.3 Å for As and 0.5 Å for Ba", "note": "The lattice lengths are the unstrained crystal's, and the bare levels the strained film's.", "hse06_gap_eV": 1.57, "r2scan_rvv10_gap_without_spin_orbit_coupling_eV": 1.4, "spin_orbit_coupling_included": true, "bare_ionisation_energy_eV": 3.83, "bare_electron_affinity_eV": 2.25}, "fit": "2 cells of BaMg₂As₂(10-11) on 4 of SnSe(100), with [1-210] along [001], in 75.8 Å² and 134 atoms; the film is strained by +3.1% and −4.9% in the plane and +0.5% along its normal", "values": {"valence_offset_eV": 0.18, "conduction_offset_eV": 0.77, "work_of_separation_J_per_m2": 0.57, "shortest_distance_across_A": 2.7, "interface_dipole_eV": -0.72, "alignment": "staggered (type II), with the lower conduction edge in SnSe and the higher valence edge in BaMg₂As₂"}, "standard_errors": {}, "definitions": {"valence_offset_eV": "The film's valence edge less the substrate's.", "conduction_offset_eV": "The film's conduction edge less the substrate's.", "work_of_separation_J_per_m2": "The energy to part the interface into two relaxed slabs, with the film still strained.", "shortest_distance_across_A": "The shortest distance between an atom of the substrate and one of the film.", "interface_dipole_eV": "How far joining raises the film's levels against the substrate's, from where a common vacuum level puts them."}, "search": ["the learned potential PET-MAD, with D3's dispersion, relaxed 32 placings, and has a work of separation of 0.61 J/m² for this one", "SnSe ends, before relaxing and in one cell of its face, in Sn, Se at 0.3 Å, Se at 2.7 Å", "BaMg₂As₂ ends, before relaxing and in one cell of its face, in Mg, BaAs at 0.9 Å, As at 1.2 Å, Mg at 2.0 Å"], "other_endings": [], "bonding": "shortest distance across 2.70 Å (Mg–Se, the film's atom first); contacts within 1.17 times their covalent radii and 0.7 Å of both atoms' shortest: Mg–Se 1.3 per nm² at 2.70 Å, Mg–Sn 1.3 per nm² at 3.12 Å, Ba–Se 2.6 per nm² at 3.34–3.62 Å, Ba–Sn 2.6 per nm² at 3.70–3.75 Å", "structure": {"cell_A": [[0.0, 4.608, 0.0], [-16.449, 0.0, 0.0], [0.0, 0.0, 60.48]], "symbols": "Sn Se Se Sn Sn Se Se Sn Sn Se Se Sn Sn Se Se Sn Sn Se Se Sn Sn Se Se Sn Sn Se Se Sn Sn Se Se Sn Sn Se Se Sn Sn Se Se Sn Sn Se Se Sn Sn Se Se Sn Sn Se Se Sn Sn Se Se Sn Sn Se Se Sn Sn Se Se Sn Mg As Ba As Mg Mg As Ba As Mg Mg As Ba As Mg Mg As Ba As Mg Mg As Ba As Mg Mg As Ba As Mg Mg As Ba As Mg Mg As Ba As Mg Mg As Ba As Mg Mg As Ba As Mg Mg As Ba As Mg Mg As Ba As Mg Mg As Ba As Mg Mg As Ba As Mg", "substrate_atoms": 64, "positions_from_the_learned_potential_A": [[-9.27, 4.13, 7.75], [-11.32, 2.27, 8.05], [-9.27, 4.58, 10.45], [-11.33, 1.81, 10.75], [-9.25, 2.87, 13.51], [-11.31, 0.09, 13.85], [-9.25, 2.39, 16.24], [-11.31, 0.56, 16.57], [-9.25, 4.04, 19.26], [-11.31, 2.22, 19.59], [-9.25, 4.52, 21.98], [-11.31, 1.74, 22.32], [-9.27, 2.98, 24.9], [-11.32, 0.14, 25.19], [-9.32, 2.36, 27.81], [-11.36, 0.29, 28.04], [-5.16, 4.13, 7.75], [-7.21, 2.27, 8.05], [-5.16, 4.58, 10.45], [-7.21, 1.81, 10.75], [-5.14, 2.87, 13.51], [-7.2, 0.09, 13.85], [-5.14, 2.39, 16.24], [-7.2, 0.56, 16.57], [-5.14, 4.04, 19.26], [-7.2, 2.22, 19.59], [-5.14, 4.52, 21.98], [-7.2, 1.74, 22.32], [-5.14, 2.95, 25.11], [-7.2, 0.16, 25.41], [-5.16, 2.48, 27.9], [-7.27, 0.59, 28.14], [-1.04, 4.13, 7.75], [-3.1, 2.27, 8.05], [-1.05, 4.58, 10.45], [-3.1, 1.81, 10.75], [-1.03, 2.87, 13.51], [-3.08, 0.09, 13.85], [-1.03, 2.39, 16.24], [-3.08, 0.56, 16.57], [-1.03, 4.04, 19.26], [-3.08, 2.22, 19.59], [-1.03, 4.52, 21.98], [-3.08, 1.74, 22.32], [-1.0, 2.95, 25.06], [-3.08, 0.18, 25.36], [-0.97, 2.52, 27.85], [-3.05, 0.76, 28.06], [-13.38, 4.13, 7.75], [-15.44, 2.27, 8.05], [-13.38, 4.58, 10.45], [-15.44, 1.81, 10.75], [-13.36, 2.87, 13.51], [-15.42, 0.09, 13.85], [-13.36, 2.39, 16.24], [-15.42, 0.56, 16.57], [-13.36, 4.04, 19.26], [-15.42, 2.22, 19.59], [-13.36, 4.52, 21.98], [-15.42, 1.74, 22.32], [-13.37, 2.92, 24.99], [-15.41, 0.16, 25.29], [-13.35, 2.39, 27.86], [-15.4, 0.46, 28.09], [-10.36, 2.08, 52.73], [-9.13, 4.38, 52.38], [-6.74, 2.08, 52.26], [-12.72, 2.08, 51.83], [-11.51, 4.39, 51.02], [-8.67, 4.39, 49.69], [-7.43, 2.08, 48.94], [-5.11, 4.39, 48.63], [-10.99, 4.39, 48.4], [-9.76, 2.09, 47.66], [-7.0, 2.08, 46.19], [-5.77, 4.38, 45.41], [-11.67, 4.38, 45.19], [-9.34, 2.08, 44.97], [-8.11, 4.39, 44.19], [-5.35, 4.38, 42.72], [-12.34, 4.38, 41.93], [-10.02, 2.08, 41.71], [-7.69, 4.39, 41.5], [-6.46, 2.09, 40.71], [-11.93, 4.38, 39.24], [-10.7, 2.08, 38.45], [-8.37, 4.38, 38.24], [-6.04, 2.08, 38.02], [-13.04, 2.09, 37.23], [-10.28, 2.08, 35.77], [-9.05, 4.38, 35.04], [-6.69, 2.07, 34.78], [-12.61, 2.1, 34.52], [-11.37, 4.41, 33.77], [-8.53, 4.42, 32.39], [-7.33, 2.07, 31.6], [-13.29, 2.15, 31.18], [-10.9, 4.48, 31.09], [-9.62, 2.2, 30.48], [-2.13, 4.39, 52.73], [-0.9, 2.08, 52.38], [-14.96, 4.38, 52.26], [-4.5, 4.39, 51.83], [-3.29, 2.08, 51.02], [-0.44, 2.08, 49.69], [-15.65, 4.39, 48.94], [-13.34, 2.08, 48.63], [-2.76, 2.08, 48.4], [-1.54, 4.39, 47.66], [-15.22, 4.38, 46.19], [-13.99, 2.08, 45.41], [-3.44, 2.08, 45.19], [-1.12, 4.39, 44.97], [-16.34, 2.09, 44.19], [-13.57, 2.08, 42.72], [-4.12, 2.08, 41.93], [-1.79, 4.38, 41.71], [-15.92, 2.08, 41.5], [-14.69, 4.39, 40.71], [-3.7, 2.08, 39.24], [-2.47, 4.38, 38.45], [-0.15, 2.08, 38.24], [-14.27, 4.39, 38.02], [-4.82, 4.39, 37.23], [-2.05, 4.38, 35.77], [-0.81, 2.08, 35.03], [-14.94, 4.39, 34.77], [-4.4, 4.37, 34.53], [-3.18, 2.05, 33.78], [-0.36, 2.03, 32.37], [-15.59, 4.4, 31.53], [-5.08, 4.3, 31.02], [-2.72, 1.98, 31.15], [-1.5, 4.21, 30.49]], "relaxed_positions_A": [[-9.27, 4.13, 7.75], [-11.32, 2.27, 8.05], [-9.27, 4.58, 10.45], [-11.33, 1.81, 10.75], [-9.25, 2.87, 13.51], [-11.31, 0.09, 13.85], [-9.25, 2.39, 16.24], [-11.31, 0.56, 16.57], [-9.25, 4.04, 19.26], [-11.31, 2.22, 19.59], [-9.25, 4.52, 21.98], [-11.31, 1.74, 22.32], [-9.26, 2.96, 24.94], [-11.31, 0.11, 25.18], [-9.33, 2.36, 27.8], [-11.35, 0.28, 28.05], [-5.16, 4.13, 7.75], [-7.21, 2.27, 8.05], [-5.16, 4.58, 10.45], [-7.21, 1.81, 10.75], [-5.14, 2.87, 13.51], [-7.2, 0.09, 13.85], [-5.14, 2.39, 16.24], [-7.2, 0.56, 16.57], [-5.14, 4.04, 19.26], [-7.2, 2.22, 19.59], [-5.14, 4.52, 21.98], [-7.2, 1.74, 22.32], [-5.15, 2.95, 25.12], [-7.22, 0.15, 25.44], [-5.16, 2.49, 27.89], [-7.26, 0.64, 28.19], [-1.04, 4.13, 7.75], [-3.1, 2.27, 8.05], [-1.05, 4.58, 10.45], [-3.1, 1.81, 10.75], [-1.03, 2.87, 13.51], [-3.08, 0.09, 13.85], [-1.03, 2.39, 16.24], [-3.08, 0.56, 16.57], [-1.03, 4.04, 19.26], [-3.08, 2.22, 19.59], [-1.03, 4.52, 21.98], [-3.08, 1.74, 22.32], [-1.0, 2.93, 25.06], [-3.08, 0.17, 25.35], [-0.96, 2.5, 27.81], [-3.04, 0.77, 28.07], [-13.38, 4.13, 7.75], [-15.44, 2.27, 8.05], [-13.38, 4.58, 10.45], [-15.44, 1.81, 10.75], [-13.36, 2.87, 13.51], [-15.42, 0.09, 13.85], [-13.36, 2.39, 16.24], [-15.42, 0.56, 16.57], [-13.36, 4.04, 19.26], [-15.42, 2.22, 19.59], [-13.36, 4.52, 21.98], [-15.42, 1.74, 22.32], [-13.37, 2.9, 25.02], [-15.4, 0.13, 25.27], [-13.34, 2.39, 27.87], [-15.4, 0.45, 28.1], [-10.36, 2.09, 52.72], [-9.13, 4.39, 52.36], [-6.74, 2.09, 52.25], [-12.72, 2.09, 51.82], [-11.52, 4.39, 51.0], [-8.67, 4.39, 49.68], [-7.43, 2.09, 48.93], [-5.12, 4.39, 48.62], [-10.99, 4.39, 48.38], [-9.76, 2.09, 47.65], [-7.0, 2.08, 46.18], [-5.77, 4.39, 45.39], [-11.67, 4.39, 45.17], [-9.34, 2.09, 44.96], [-8.12, 4.4, 44.17], [-5.35, 4.39, 42.7], [-12.35, 4.39, 41.91], [-10.02, 2.08, 41.7], [-7.7, 4.39, 41.48], [-6.47, 2.09, 40.69], [-11.93, 4.39, 39.23], [-10.7, 2.08, 38.44], [-8.37, 4.39, 38.22], [-6.05, 2.09, 38.0], [-13.04, 2.09, 37.22], [-10.28, 2.08, 35.75], [-9.06, 4.39, 35.0], [-6.69, 2.08, 34.77], [-12.62, 2.11, 34.49], [-11.38, 4.42, 33.77], [-8.53, 4.42, 32.37], [-7.33, 2.07, 31.56], [-13.28, 2.15, 31.2], [-10.91, 4.49, 31.05], [-9.64, 2.21, 30.48], [-2.14, 4.39, 52.72], [-0.91, 2.09, 52.36], [-14.96, 4.39, 52.25], [-4.5, 4.39, 51.82], [-3.29, 2.09, 51.0], [-0.45, 2.09, 49.68], [-15.66, 4.39, 48.93], [-13.34, 2.09, 48.62], [-2.77, 2.09, 48.38], [-1.54, 4.4, 47.65], [-15.23, 4.39, 46.18], [-14.0, 2.08, 45.39], [-3.45, 2.08, 45.17], [-1.12, 4.39, 44.96], [-16.34, 2.09, 44.17], [-13.58, 2.08, 42.7], [-4.12, 2.08, 41.91], [-1.8, 4.39, 41.7], [-15.92, 2.09, 41.48], [-14.69, 4.4, 40.69], [-3.71, 2.08, 39.23], [-2.48, 4.39, 38.44], [-0.15, 2.08, 38.22], [-14.27, 4.39, 38.0], [-4.82, 4.4, 37.22], [-2.06, 4.39, 35.75], [-0.82, 2.09, 35.0], [-14.94, 4.4, 34.76], [-4.4, 4.37, 34.49], [-3.18, 2.06, 33.78], [-0.35, 2.05, 32.36], [-15.58, 4.41, 31.48], [-5.08, 4.3, 31.02], [-2.72, 2.0, 31.14], [-1.52, 4.25, 30.55]], "largest_force_eV_per_A": 0.058}, "notes_on_the_results": {"warnings": ["In the slab of BaMg₂As₂, the elements' potentials have shifted from the bulk's by amounts that differ by 0.28 eV, and their mean places its edges."]}, "run_times": ["structure search with the learned potential PET-MAD and D3 (134 atoms): 174 s on 16 vCPUs (AMD EPYC).", "r²SCAN+rVV10 potentials and edges of a bulk crystal in our DFT code, 2 runs (5 to 8 atoms): 4 to 18 s each on 16 vCPUs (AMD EPYC).", "HSE06 band edges of a bulk crystal in our DFT code, 2 runs (5 to 8 atoms): 6 to 15 s each on 16 vCPUs (AMD EPYC).", "r²SCAN+rVV10 relaxation of a slab in our DFT code, 3 runs (64 to 134 atoms): 79 to 633 s each on 16 vCPUs (AMD EPYC, Intel Xeon).", "r²SCAN+rVV10 single point of a slab in our DFT code, 3 runs (64 to 134 atoms): 57 to 582 s each on 16 vCPUs (AMD EPYC, Intel Xeon)."]}